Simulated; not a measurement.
{"material": "Al3Ni", "structure_type": "space group Pnma", "space_group": "Pnma (62)", "method": "Plane-wave PAW DFT, on a perfect, fully ordered crystal. r²SCAN, PBEsol and RPBE each relaxed it at 0 K within its space group, and searched its primitive cell for a lower electronic or magnetic state. Each keeps its own lattice. The main method is r²SCAN, whose lattice and moments any further method takes, with no such search. Spin–orbit coupling is left out unless it's named. The values are thermal means at 295 K over the interpolated bands' Fermi surface, of both spins. ρλ is the resistivity times the mean free path if every state has the same path, and at equal specularity and reflection a lower one usually means that walls and grain boundaries cost less. Its mean is that of the mean conductivity. The ballistic conductance is per area of the named plane. Sheets are counted in the double-zone scheme where the space group sticks bands together. A separate HSE06 run did search for a lower state, and the doubts give its result. These values have no lab check of their own.", "conventional_cell_by_method": {"r²SCAN": {"a_A": 6.5829, "b_A": 7.3076, "c_A": 4.7676}, "PBEsol": {"a_A": 6.5696, "b_A": 7.3145, "c_A": 4.7794}, "RPBE": {"a_A": 6.667, "b_A": 7.4381, "c_A": 4.8545}}, "primitive_cell_in_r²SCAN": {"vectors_A": [[6.5829, 0.0, 0.0], [0.0, 7.3076, 0.0], [0.0, 0.0, 4.7676]], "fractional_sites": [["Al", 0.0093, 0.25, 0.916], ["Al", 0.1707, 0.4435, 0.3653], ["Al", 0.1707, 0.0565, 0.3653], ["Al", 0.3293, 0.5565, 0.8653], ["Al", 0.6707, 0.4435, 0.1347], ["Al", 0.8293, 0.9435, 0.6347], ["Al", 0.6707, 0.0565, 0.1347], ["Al", 0.8293, 0.5565, 0.6347], ["Al", 0.3293, 0.9435, 0.8653], ["Al", 0.5093, 0.25, 0.584], ["Al", 0.9907, 0.75, 0.084], ["Al", 0.4907, 0.75, 0.416], ["Ni", 0.8702, 0.25, 0.4439], ["Ni", 0.3702, 0.25, 0.0561], ["Ni", 0.1298, 0.75, 0.5561], ["Ni", 0.6298, 0.75, 0.9439]]}, "by_method": {"r²SCAN": {"rho_lambda_1e-16_ohm_m2": {"along a": 18.2, "along b": 12.5, "along c": 16.1, "mean": 15.2}, "ballistic_conductance_1e15_S_m2": {"(001)": 0.481, "(100)": 0.431, "(010)": 0.545, "(110)": 0.498, "(101)": 0.463, "(011)": 0.495, "(111)": 0.487, "mean over all planes": 0.493}, "area_of_both_spins_per_A2": 20.1, "mean_speed_1e5_m_s": 7.63, "states_per_eV_and_atom": 0.271}, "PBEsol": {"rho_lambda_1e-16_ohm_m2": {"along a": 18.1, "along b": 12.1, "along c": 15.6, "mean": 14.8}, "ballistic_conductance_1e15_S_m2": {"(001)": 0.492, "(100)": 0.439, "(010)": 0.563, "(110)": 0.506, "(101)": 0.475, "(011)": 0.508, "(111)": 0.501, "mean over all planes": 0.506}, "area_of_both_spins_per_A2": 20.6, "mean_speed_1e5_m_s": 7.36, "states_per_eV_and_atom": 0.289}, "RPBE": {"rho_lambda_1e-16_ohm_m2": {"along a": 18.6, "along b": 12.2, "along c": 15.9, "mean": 15.1}, "ballistic_conductance_1e15_S_m2": {"(001)": 0.482, "(100)": 0.43, "(010)": 0.555, "(110)": 0.493, "(101)": 0.466, "(011)": 0.499, "(111)": 0.492, "mean over all planes": 0.496}, "area_of_both_spins_per_A2": 20.2, "mean_speed_1e5_m_s": 7.29, "states_per_eV_and_atom": 0.3}, "r²SCAN with spin–orbit coupling": {"rho_lambda_1e-16_ohm_m2": {"along a": 18.2, "along b": 12.6, "along c": 16.1, "mean": 15.3}, "ballistic_conductance_1e15_S_m2": {"(001)": 0.479, "(100)": 0.429, "(010)": 0.541, "(110)": 0.495, "(101)": 0.461, "(011)": 0.493, "(111)": 0.485, "mean over all planes": 0.491}, "area_of_both_spins_per_A2": 20.0, "mean_speed_1e5_m_s": 7.6, "states_per_eV_and_atom": 0.27}, "LAK": {"rho_lambda_1e-16_ohm_m2": {"along a": 18.4, "along b": 12.7, "along c": 16.3, "mean": 15.4}, "ballistic_conductance_1e15_S_m2": {"(001)": 0.474, "(100)": 0.426, "(010)": 0.537, "(110)": 0.492, "(101)": 0.457, "(011)": 0.488, "(111)": 0.48, "mean over all planes": 0.486}, "area_of_both_spins_per_A2": 19.8, "mean_speed_1e5_m_s": 7.55, "states_per_eV_and_atom": 0.269}, "TASK": {"rho_lambda_1e-16_ohm_m2": {"along a": 18.8, "along b": 13.2, "along c": 16.7, "mean": 15.9}, "ballistic_conductance_1e15_S_m2": {"(001)": 0.465, "(100)": 0.412, "(010)": 0.517, "(110)": 0.48, "(101)": 0.446, "(011)": 0.475, "(111)": 0.465, "mean over all planes": 0.472}, "area_of_both_spins_per_A2": 19.3, "mean_speed_1e5_m_s": 7.89, "states_per_eV_and_atom": 0.249}, "HSE06": {"rho_lambda_1e-16_ohm_m2": {"along a": 18.3, "along b": 12.4, "along c": 15.8, "mean": 15.1}, "ballistic_conductance_1e15_S_m2": {"(001)": 0.485, "(100)": 0.432, "(010)": 0.547, "(110)": 0.497, "(101)": 0.466, "(011)": 0.499, "(111)": 0.491, "mean over all planes": 0.495}, "area_of_both_spins_per_A2": 20.2, "mean_speed_1e5_m_s": 8.75, "states_per_eV_and_atom": 0.24}}, "mean_rho_lambda": {"range_across_methods_as_percent_of_their_mean": 6.8, "over_copper's_in_the_same_functional": {"r²SCAN": 2.31, "PBEsol": 2.27, "RPBE": 2.19, "r²SCAN with spin–orbit coupling": 2.32, "LAK": 2.34, "TASK": 2.42, "HSE06": 2.3}}, "sheets_in_r²SCAN_at_0_K_with_at_least_1_percent_of_the_area": [{"copies": 1, "form": "open", "percent_of_the_area": 59.0, "mean_speed_1e5_m_s": 7.19}, {"copies": 1, "form": "open", "percent_of_the_area": 28.0, "mean_speed_1e5_m_s": 8.23}, {"copies": 2, "form": "closed, around electrons", "percent_of_the_area": 10.0, "mean_speed_1e5_m_s": 9.02}, {"copies": 4, "form": "closed, around holes", "percent_of_the_area": 3.7, "mean_speed_1e5_m_s": 3.89}], "percent_of_the_projected_states_within_0.1_eV_of_the_Fermi_level_in_r²SCAN": {"Al s": 15, "Al p": 56, "Al d": 2, "Ni s": 2, "Ni p": 3, "Ni d": 22}, "notes_on_the_results": {"doubts": ["In HSE06 the program warned of a possible lower state, with a gap or unpaired spins, though true metals can get that warning too. A search of the primitive cell found none."]}, "run_times": ["r²SCAN relaxation of the crystal, with a search for lower electronic states, in the DFT code (16 atoms): 217 s on 16 vCPUs (AMD EPYC).", "PBEsol relaxation of the crystal, with a search for lower electronic states, in the DFT code (16 atoms): 131 s on 32 vCPUs (AMD EPYC).", "RPBE relaxation of the crystal, with a search for lower electronic states, in the DFT code (16 atoms): 116 s on 32 vCPUs (AMD EPYC).", "r²SCAN Fermi surface, in the DFT code (16 atoms): 59 s on 16 vCPUs (AMD EPYC).", "PBEsol Fermi surface, in the DFT code (16 atoms): 28 s on 16 vCPUs (AMD EPYC).", "RPBE Fermi surface, in the DFT code (16 atoms): 31 s on 16 vCPUs (AMD EPYC).", "r²SCAN with spin–orbit coupling Fermi surface, in the DFT code (16 atoms): 110 s on 16 vCPUs (AMD EPYC).", "LAK Fermi surface, in the DFT code (16 atoms): 49 s on 16 vCPUs (AMD EPYC).", "TASK Fermi surface, in the DFT code (16 atoms): 39 s on 16 vCPUs (AMD EPYC).", "HSE06 Fermi surface, in the DFT code (16 atoms): 117 s on 16 vCPUs (AMD EPYC).", "HSE06 Fermi surface after a search for lower electronic states, in the DFT code (16 atoms): 259 s on 16 vCPUs (AMD EPYC)."]}